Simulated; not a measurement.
{"material": "P4₂/mnm RuO₂(110) on C2/m AlNbO₄(110)", "family": "metals on semiconductors and insulators", "design": {"substrate": "AlNbO4", "film": "RuO2", "fit": 1}, "method": "One abrupt interface between two stoichiometric slabs in vacuum, at 0 K, with the film strained to the substrate. Each crystal was relaxed beforehand in r²SCAN+rVV10 in VASP. The learned potential PET-MAD ranked its faces and endings, and with D3 chose the arrangement, and but for a ferromagnet set the film's thinning and inner displacements and each slab's far face, which DFT holds as they are. r²SCAN+rVV10 in our DFT code (PAW, 480 eV, dipole correction) relaxed up to 6 Å on each side of the interface, and the same atoms of each slab alone, for up to three pairs of endings. The values are those of the pair with the highest work of separation less what its two cuts cost in the potential. Band edges are those of the unstrained bulk crystals in HSE06, plus any spin–orbit shift from r²SCAN in VASP, lined up by the atoms' potentials in each slab's middle, and followed to the interface along any field there.", "check_against_measurements": {"summary": "The barriers were compared with published measurements on 249 pairs, whatever face was measured and with a pair's two barriers related by its measured gap, and were 0.45 eV off for electrons and 0.53 for holes (root mean square), with the largest misses on wide gaps. Their differences between two substrates under one metal beat predicting none, though for electrons only narrowly without the gaps of over 5 eV, but those between two metals on one substrate didn't: they were 0.44 eV off against 0.38, though 70% of those measured at 0.2 eV or more had the right sign. The works were compared with those of 62 pairs, mostly from liquid drops on ceramics or glass and then raised by 28% (the median by which the solid metals' calculated surface energies exceed their liquids' measured surface tensions), and were 0.76 J/m² too high on average, most of all on nitrides, SiC and diamond, and their differences were worse than predicting none (1.04 against 0.54 J/m²). The dipole is unchecked. Where two metals' barriers were calculated to differ by 0.65 eV or more, the measured difference was typically a third of that, so a ranking of metals is the calculation's, and may not hold in real contacts. The 25 electron barriers that were calculated at 0.6 eV or less, with 1.5 eV or more for holes, were 0.5 eV too low on average. About a fifth of the library was added after this comparison: most of its magnets, ordered alloys and semimetals, every crystal of over 24 atoms, and those with Pr, Nd or a noble gas. Eleven electron barriers with those metals, seven of them Cr's, were then 0.77 eV off, or 0.43 without Cr on BN, which was 2.2 eV too low. Three more were stopped unfinished.", "properties": {"electron barrier": {"bar": "missed, with an error in a change of substrate of 0.63 eV, against a bar of 0.40 and 1.31 for predicting no change", "least_change_taken_as_resolved": "0.65 eV"}, "hole barrier": {"bar": "missed, with an error in a change of substrate of 0.80 eV, against a bar of 0.40 and 1.71 for predicting no change", "least_change_taken_as_resolved": "0.8 eV"}}, "failed": {"a barrier's change between two metals on one substrate": "an error of 0.44 eV, against a bar of 0.40 and 0.38 for predicting no change", "work of separation": "an error in a change of 1.04 J/m², against a bar of 0.45 and 0.54 for predicting no change"}}, "known_limit": "Against measurements of liquid metals on crystals with a gap, this method's works of separation did worse than predicting no change. They are those of ideal, clean faces, and can be many times the measured ones, above all on diamond, SiC and nitrides. Our DFT code often warns that a k-mesh, which is shifted off Γ, lacks the crystal's symmetry. For 107 bulk crystals with that warning, the HSE06 gaps were within 0.1 eV of VASP's. Its effect on the slabs is untested.", "warnings": ["Nothing tests whether the two crystals would react, or whether this interface could be grown. Other faces, endings or oxygen contents can give very different values."], "substrate": {"formula": "AlNbO4", "space_group": "C2/m", "lattice_lengths_A": [12.107, 3.755, 6.469], "face": "(110)", "cells_in_the_ending": 1, "outer_planes_before_relaxing": "O, AlO at 0.4 Å, NbO₂ at 0.9 Å, NbO₂ at 1.6 Å", "hse06_gap_eV": 5.12, "spin_orbit_coupling_included": true, "bare_ionisation_energy_eV": 8.38, "bare_electron_affinity_eV": 3.27}, "film": {"formula": "RuO2", "space_group": "P4_2/mnm", "lattice_lengths_A": [4.469, 4.469, 3.11], "face": "(110)", "cells_in_the_ending": 1, "outer_planes_before_relaxing": "O, Ru₂O₂ at 1.2 Å, O at 2.5 Å", "bare_work_function_eV": 5.48}, "fit": "4 cells of RuO₂(110) on 2 of AlNbO₄(110), with [001] along [1-10], in 78.4 Å² and 240 atoms; the film is strained by +3.1% and −3.2% in the plane and −0.3% along its normal", "values": {"electron_barrier_eV": 2.75, "hole_barrier_eV": 2.37, "work_of_separation_J_per_m2": 1.22, "shortest_distance_across_A": 1.96, "interface_dipole_eV": -0.53}, "standard_errors": {}, "definitions": {"electron_barrier_eV": "The substrate's conduction edge less the Fermi level.", "hole_barrier_eV": "The Fermi level less the substrate's valence edge.", "work_of_separation_J_per_m2": "The energy to part the interface into two relaxed slabs, with the film still strained.", "shortest_distance_across_A": "The shortest distance between an atom of the substrate and one of the film.", "interface_dipole_eV": "How far joining raises the film's levels against the substrate's, from where a common vacuum level puts them."}, "search": ["the learned potential PET-MAD, with D3's dispersion, relaxed 32 placings, and has a work of separation of 1.17 J/m² for this one", "AlNbO₄ ends, before relaxing and in one cell of its face, in O, AlO at 0.4 Å, NbO₂ at 0.9 Å, NbO₂ at 1.6 Å", "RuO₂ ends, before relaxing and in one cell of its face, in O, Ru₂O₂ at 1.2 Å, O at 2.5 Å"], "other_endings": [], "bonding": "shortest distance across 1.96 Å (O–Nb, the film's atom first); contacts within 1.17 times their covalent radii and 0.7 Å of both atoms' shortest: O–Nb 2.6 per nm² at 1.96–1.99 Å, Ru–O 2.6 per nm² at 2.05–2.11 Å", "structure": {"cell_A": [[6.338, 0.0, 0.0], [-2.554, 12.373, 0.0], [0.0, 0.0, 48.0]], "symbols": "O O Al O Nb O O Nb O Al O O O O Al O Nb O O Nb O Al O O O O Al O Nb O O Nb O Al O O O O Al O Nb O O Nb O Al O O O O Al O Nb O O Nb O Al O O O O Al O Nb O O Nb O Al O O O O Al O Nb O O Nb O Al O O O O Al O Nb O O Nb O Al O O O O Al O Nb O O Nb O Al O O O O Al O Nb O O Nb O Al O O O O Al O Nb O O Nb O Al O O O O Al O Nb O O Nb O Al O O O Ru Ru O O O O Ru Ru O O O O Ru Ru O O O O Ru Ru O O O O Ru Ru O O O O Ru Ru O O O O Ru Ru O O O O Ru Ru O O O O Ru Ru O O O O Ru Ru O O O O Ru Ru O O O O Ru Ru O O O O Ru Ru O O O O Ru Ru O O O O Ru Ru O O O O Ru Ru O O O", "substrate_atoms": 144, "positions_from_the_learned_potential_A": [[-0.45, 12.35, 7.45], [3.84, 2.09, 7.8], [3.8, 0.16, 8.09], [-0.45, 4.48, 7.92], [5.62, 2.74, 8.37], [5.61, 0.46, 8.21], [1.05, 2.18, 8.82], [2.88, 6.1, 8.9], [2.7, 4.31, 9.16], [2.75, 2.52, 9.39], [3.0, 0.59, 9.69], [4.81, 2.82, 10.02], [0.85, 0.34, 10.95], [2.63, 2.53, 11.3], [2.7, 0.57, 11.55], [4.78, 4.95, 11.8], [4.64, 3.18, 11.94], [4.46, 0.88, 12.08], [-0.02, 2.6, 12.46], [6.16, 0.3, 12.63], [1.58, 4.71, 12.76], [1.72, 2.89, 12.97], [1.84, 0.94, 13.19], [3.57, 3.11, 13.53], [6.1, 0.69, 14.55], [1.5, 2.86, 14.88], [1.61, 0.91, 15.1], [3.65, 5.29, 15.32], [3.52, 3.5, 15.45], [3.36, 1.21, 15.62], [5.21, 2.94, 16.03], [5.05, 0.64, 16.2], [0.46, 5.05, 16.33], [0.61, 3.23, 16.54], [0.72, 1.28, 16.76], [2.46, 3.45, 17.1], [4.99, 1.03, 18.12], [0.39, 3.2, 18.45], [0.5, 1.25, 18.67], [2.54, 5.63, 18.89], [2.41, 3.84, 19.02], [2.25, 1.55, 19.19], [4.09, 3.28, 19.6], [3.93, 0.98, 19.77], [-0.65, 5.39, 19.9], [-0.5, 3.57, 20.11], [5.95, 1.62, 20.33], [1.35, 3.79, 20.67], [3.88, 1.37, 21.69], [-0.72, 3.54, 22.02], [5.73, 1.59, 22.24], [1.43, 5.97, 22.46], [1.29, 4.18, 22.59], [1.11, 1.9, 22.71], [2.98, 3.62, 23.08], [2.77, 1.29, 23.28], [4.56, 5.71, 23.41], [4.73, 3.91, 23.64], [4.79, 1.95, 23.89], [0.25, 4.16, 24.35], [2.58, 1.7, 25.12], [4.33, 3.89, 25.47], [4.44, 1.91, 25.73], [4.68, 0.12, 26.08], [-0.14, 4.53, 26.33], [-0.14, 2.28, 26.32], [1.45, 4.12, 27.36], [1.53, 1.6, 26.91], [3.2, 6.06, 26.68], [3.29, 4.28, 26.95], [3.3, 2.45, 27.2], [4.88, 4.46, 27.84], [3.99, 6.16, 7.45], [-0.61, 8.27, 7.8], [-0.65, 6.35, 8.09], [1.45, 10.67, 7.92], [1.17, 8.93, 8.37], [1.16, 6.65, 8.21], [2.94, 8.36, 8.82], [-1.56, 12.29, 8.9], [-1.75, 10.49, 9.16], [-1.69, 8.71, 9.39], [4.89, 6.77, 9.69], [0.36, 9.0, 10.02], [2.74, 6.52, 10.95], [4.52, 8.71, 11.3], [4.6, 6.76, 11.55], [0.34, 11.14, 11.8], [0.19, 9.36, 11.94], [0.02, 7.07, 12.08], [1.87, 8.79, 12.46], [1.71, 6.49, 12.63], [3.47, 10.89, 12.76], [3.62, 9.08, 12.97], [3.73, 7.13, 13.19], [-0.87, 9.3, 13.53], [1.66, 6.88, 14.55], [3.4, 9.05, 14.88], [3.51, 7.1, 15.1], [-0.79, 11.47, 15.32], [-0.93, 9.69, 15.45], [-1.09, 7.39, 15.62], [0.76, 9.13, 16.03], [0.6, 6.83, 16.2], [2.36, 11.23, 16.33], [2.5, 9.42, 16.54], [2.62, 7.47, 16.76], [-1.99, 9.64, 17.1], [0.55, 7.22, 18.12], [2.28, 9.39, 18.45], [2.39, 7.44, 18.67], [-1.9, 11.81, 18.89], [-2.04, 10.03, 19.02], [4.14, 7.73, 19.19], [-0.35, 9.47, 19.6], [-0.51, 7.17, 19.77], [1.24, 11.57, 19.9], [1.39, 9.76, 20.11], [1.5, 7.81, 20.33], [3.24, 9.98, 20.67], [-0.57, 7.56, 21.69], [1.17, 9.73, 22.02], [1.28, 7.78, 22.24], [3.32, 12.15, 22.46], [3.19, 10.37, 22.59], [3.02, 8.07, 22.69], [-1.45, 9.79, 23.11], [4.67, 7.49, 23.31], [0.14, 11.88, 23.37], [0.29, 10.1, 23.63], [0.41, 8.13, 23.91], [2.29, 10.33, 24.32], [4.49, 7.94, 25.15], [0.18, 10.12, 25.47], [0.33, 8.09, 25.77], [0.13, 6.29, 26.09], [2.12, 10.7, 26.28], [2.02, 8.49, 26.37], [3.75, 10.21, 27.22], [3.72, 7.78, 26.9], [-0.97, 12.18, 26.74], [-0.75, 10.4, 26.99], [-0.72, 8.58, 27.16], [0.93, 10.61, 27.85], [1.36, 10.49, 40.55], [1.21, 7.4, 39.3], [-0.22, 10.49, 39.48], [-0.35, 8.57, 39.44], [-0.39, 6.24, 39.44], [1.37, 10.49, 38.19], [1.21, 7.4, 37.43], [1.37, 10.5, 36.26], [-0.37, 7.4, 36.23], [-0.5, 5.49, 36.24], [-0.24, 9.31, 36.24], [1.21, 7.4, 35.02], [1.37, 10.49, 34.31], [1.2, 7.4, 33.1], [-0.21, 10.49, 33.09], [-0.36, 8.58, 33.1], [-0.41, 6.22, 33.1], [1.34, 10.49, 31.84], [1.16, 7.4, 31.19], [1.26, 10.51, 29.89], [-0.38, 7.4, 29.94], [-0.4, 5.49, 29.98], [-0.33, 9.32, 29.93], [1.16, 7.34, 28.87], [1.05, 4.31, 40.55], [0.91, 1.22, 39.3], [-0.53, 4.31, 39.48], [5.68, 2.38, 39.44], [5.64, 0.05, 39.44], [1.06, 4.31, 38.19], [0.9, 1.21, 37.43], [1.06, 4.31, 36.26], [5.66, 1.21, 36.23], [2.97, 11.68, 36.24], [-0.55, 3.13, 36.24], [0.91, 1.21, 35.02], [1.06, 4.31, 34.31], [0.92, 1.21, 33.1], [-0.53, 4.31, 33.08], [5.69, 2.4, 33.11], [5.65, 0.03, 33.11], [1.09, 4.31, 31.86], [0.91, 1.22, 31.19], [1.16, 4.29, 29.97], [5.65, 1.23, 29.97], [2.92, 11.66, 29.91], [-0.46, 3.13, 29.97], [0.96, 1.39, 28.75], [-1.81, 10.49, 40.55], [4.38, 7.4, 39.3], [2.95, 10.49, 39.48], [2.82, 8.57, 39.44], [2.78, 6.24, 39.44], [-1.8, 10.49, 38.19], [4.38, 7.4, 37.43], [-1.8, 10.5, 36.26], [2.8, 7.4, 36.23], [2.67, 5.49, 36.24], [2.93, 9.31, 36.24], [4.38, 7.4, 35.02], [-1.8, 10.49, 34.31], [4.37, 7.4, 33.09], [2.93, 10.49, 33.09], [2.81, 8.58, 33.1], [2.77, 6.22, 33.09], [-1.82, 10.48, 31.9], [4.36, 7.41, 31.17], [-1.92, 10.48, 30.03], [2.72, 7.39, 29.95], [2.73, 5.47, 29.88], [2.83, 9.32, 29.92], [4.3, 7.39, 28.77], [4.22, 4.31, 40.55], [4.08, 1.22, 39.3], [2.64, 4.31, 39.48], [2.51, 2.38, 39.44], [2.47, 0.05, 39.44], [4.23, 4.31, 38.19], [4.07, 1.21, 37.43], [4.23, 4.31, 36.26], [2.49, 1.21, 36.23], [-0.2, 11.68, 36.24], [2.62, 3.13, 36.24], [4.07, 1.21, 35.02], [4.23, 4.31, 34.31], [4.09, 1.21, 33.12], [2.65, 4.31, 33.08], [2.52, 2.4, 33.1], [2.48, 0.03, 33.1], [4.24, 4.31, 31.86], [4.11, 1.2, 31.22], [4.36, 4.33, 29.92], [2.55, 1.21, 29.99], [-0.31, 11.68, 29.96], [2.73, 3.13, 29.91], [4.1, 1.07, 28.94]], "relaxed_positions_A": [[-0.45, 12.35, 7.45], [3.84, 2.09, 7.8], [3.8, 0.16, 8.09], [-0.45, 4.48, 7.92], [5.62, 2.74, 8.37], [5.61, 0.46, 8.21], [1.05, 2.18, 8.82], [2.88, 6.1, 8.9], [2.7, 4.31, 9.16], [2.75, 2.52, 9.39], [3.0, 0.59, 9.69], [4.81, 2.82, 10.02], [0.85, 0.34, 10.95], [2.63, 2.53, 11.3], [2.7, 0.57, 11.55], [4.78, 4.95, 11.8], [4.64, 3.18, 11.94], [4.46, 0.88, 12.08], [-0.02, 2.6, 12.46], [6.16, 0.3, 12.63], [1.58, 4.71, 12.76], [1.72, 2.89, 12.97], [1.84, 0.94, 13.19], [3.57, 3.11, 13.53], [6.1, 0.69, 14.55], [1.5, 2.86, 14.88], [1.61, 0.91, 15.1], [3.65, 5.29, 15.32], [3.52, 3.5, 15.45], [3.36, 1.21, 15.62], [5.21, 2.94, 16.03], [5.05, 0.64, 16.2], [0.46, 5.05, 16.33], [0.61, 3.23, 16.54], [0.72, 1.28, 16.76], [2.46, 3.45, 17.1], [4.99, 1.03, 18.12], [0.39, 3.2, 18.45], [0.5, 1.25, 18.67], [2.54, 5.63, 18.89], [2.41, 3.84, 19.02], [2.25, 1.55, 19.19], [4.09, 3.28, 19.6], [3.93, 0.98, 19.77], [-0.65, 5.39, 19.9], [-0.5, 3.57, 20.11], [5.95, 1.62, 20.33], [1.35, 3.79, 20.67], [3.88, 1.37, 21.69], [-0.72, 3.54, 22.02], [5.73, 1.59, 22.24], [1.43, 5.97, 22.46], [1.29, 4.18, 22.59], [1.11, 1.91, 22.71], [2.98, 3.62, 23.09], [2.77, 1.29, 23.28], [4.58, 5.72, 23.43], [4.73, 3.91, 23.64], [4.79, 1.95, 23.9], [0.24, 4.16, 24.37], [2.57, 1.69, 25.12], [4.32, 3.89, 25.48], [4.42, 1.9, 25.75], [4.65, 0.11, 26.1], [-0.16, 4.51, 26.35], [-0.16, 2.28, 26.34], [1.43, 4.12, 27.4], [1.52, 1.58, 26.88], [3.19, 6.06, 26.66], [3.26, 4.28, 26.96], [3.27, 2.44, 27.21], [4.83, 4.45, 27.88], [3.99, 6.16, 7.45], [-0.61, 8.27, 7.8], [-0.65, 6.35, 8.09], [1.45, 10.67, 7.92], [1.17, 8.93, 8.37], [1.16, 6.65, 8.21], [2.94, 8.36, 8.82], [-1.56, 12.29, 8.9], [-1.75, 10.49, 9.16], [-1.69, 8.71, 9.39], [4.89, 6.77, 9.69], [0.36, 9.0, 10.02], [2.74, 6.52, 10.95], [4.52, 8.71, 11.3], [4.6, 6.76, 11.55], [0.34, 11.14, 11.8], [0.19, 9.36, 11.94], [0.02, 7.07, 12.08], [1.87, 8.79, 12.46], [1.71, 6.49, 12.63], [3.47, 10.89, 12.76], [3.62, 9.08, 12.97], [3.73, 7.13, 13.19], [-0.87, 9.3, 13.53], [1.66, 6.88, 14.55], [3.4, 9.05, 14.88], [3.51, 7.1, 15.1], [-0.79, 11.47, 15.32], [-0.93, 9.69, 15.45], [-1.09, 7.39, 15.62], [0.76, 9.13, 16.03], [0.6, 6.83, 16.2], [2.36, 11.23, 16.33], [2.5, 9.42, 16.54], [2.62, 7.47, 16.76], [-1.99, 9.64, 17.1], [0.55, 7.22, 18.12], [2.28, 9.39, 18.45], [2.39, 7.44, 18.67], [-1.9, 11.81, 18.89], [-2.04, 10.03, 19.02], [4.14, 7.73, 19.19], [-0.35, 9.47, 19.6], [-0.51, 7.17, 19.77], [1.24, 11.57, 19.9], [1.39, 9.76, 20.11], [1.5, 7.81, 20.33], [3.24, 9.98, 20.67], [-0.57, 7.56, 21.69], [1.17, 9.73, 22.02], [1.28, 7.78, 22.24], [3.32, 12.15, 22.46], [3.19, 10.37, 22.59], [3.02, 8.08, 22.71], [-1.45, 9.79, 23.12], [4.68, 7.5, 23.3], [0.14, 11.88, 23.38], [0.3, 10.1, 23.64], [0.42, 8.13, 23.91], [2.27, 10.34, 24.32], [4.54, 7.94, 25.16], [0.16, 10.12, 25.48], [0.3, 8.08, 25.77], [0.09, 6.28, 26.12], [2.1, 10.69, 26.28], [1.99, 8.48, 26.37], [3.74, 10.18, 27.21], [3.72, 7.79, 26.88], [-1.01, 12.16, 26.74], [-0.76, 10.38, 26.99], [-0.72, 8.58, 27.2], [0.92, 10.61, 27.87], [1.37, 10.5, 40.56], [1.22, 7.41, 39.31], [-0.22, 10.51, 39.48], [-0.34, 8.58, 39.45], [-0.39, 6.25, 39.45], [1.37, 10.51, 38.2], [1.22, 7.41, 37.44], [1.37, 10.51, 36.27], [-0.37, 7.41, 36.24], [-0.5, 5.5, 36.25], [-0.23, 9.32, 36.25], [1.22, 7.41, 35.03], [1.37, 10.51, 34.32], [1.2, 7.41, 33.11], [-0.21, 10.51, 33.09], [-0.36, 8.6, 33.11], [-0.4, 6.22, 33.11], [1.35, 10.51, 31.84], [1.16, 7.41, 31.19], [1.25, 10.52, 29.89], [-0.4, 7.41, 29.95], [-0.39, 5.5, 29.98], [-0.35, 9.33, 29.94], [1.17, 7.37, 28.9], [1.06, 4.32, 40.56], [0.91, 1.23, 39.31], [-0.52, 4.32, 39.48], [5.69, 2.39, 39.45], [5.64, 0.06, 39.45], [1.06, 4.32, 38.2], [0.91, 1.22, 37.44], [1.06, 4.32, 36.27], [5.66, 1.23, 36.24], [2.98, 11.69, 36.25], [-0.54, 3.14, 36.25], [0.91, 1.22, 35.03], [1.06, 4.32, 34.32], [0.92, 1.22, 33.12], [-0.52, 4.32, 33.08], [5.7, 2.42, 33.12], [5.65, 0.04, 33.12], [1.1, 4.32, 31.87], [0.92, 1.23, 31.22], [1.16, 4.3, 29.97], [5.67, 1.24, 29.97], [2.92, 11.68, 29.9], [-0.45, 3.14, 29.99], [0.98, 1.39, 28.76], [-1.8, 10.5, 40.56], [4.39, 7.41, 39.31], [2.95, 10.51, 39.48], [2.82, 8.58, 39.45], [2.78, 6.25, 39.45], [-1.8, 10.51, 38.2], [4.39, 7.41, 37.44], [-1.8, 10.51, 36.27], [2.8, 7.41, 36.24], [2.67, 5.5, 36.25], [2.94, 9.32, 36.25], [4.39, 7.41, 35.03], [-1.8, 10.51, 34.32], [4.37, 7.41, 33.11], [2.93, 10.51, 33.09], [2.81, 8.6, 33.1], [2.77, 6.22, 33.1], [-1.82, 10.5, 31.91], [4.36, 7.41, 31.2], [-1.92, 10.49, 30.05], [2.73, 7.4, 29.98], [2.75, 5.48, 29.89], [2.82, 9.32, 29.94], [4.27, 7.39, 28.75], [4.23, 4.32, 40.56], [4.08, 1.23, 39.31], [2.65, 4.32, 39.48], [2.52, 2.39, 39.45], [2.48, 0.06, 39.45], [4.23, 4.32, 38.2], [4.08, 1.22, 37.44], [4.23, 4.32, 36.27], [2.49, 1.23, 36.24], [-0.19, 11.69, 36.25], [2.63, 3.14, 36.25], [4.08, 1.22, 35.03], [4.23, 4.32, 34.32], [4.09, 1.23, 33.13], [2.66, 4.32, 33.08], [2.53, 2.42, 33.11], [2.48, 0.04, 33.12], [4.25, 4.32, 31.85], [4.12, 1.21, 31.22], [4.37, 4.33, 29.93], [2.56, 1.22, 30.02], [-0.31, 11.69, 29.99], [2.73, 3.13, 29.92], [4.11, 1.11, 28.96]], "largest_force_eV_per_A": 0.033}, "run_times": ["structure search with the learned potential PET-MAD and D3 (240 atoms): 577 s on 16 vCPUs (AMD EPYC).", "r²SCAN+rVV10 potentials and edges of a bulk crystal in our DFT code (12 atoms): 6 s on 16 vCPUs (AMD EPYC).", "HSE06 band edges of a bulk crystal in our DFT code (12 atoms): 10 s on 16 vCPUs (AMD EPYC).", "r²SCAN+rVV10 relaxation of a slab in our DFT code, 3 runs (96 to 240 atoms): 129 to 1,633 s each on 16 vCPUs (AMD EPYC, Intel Xeon).", "r²SCAN+rVV10 single point of a slab in our DFT code (240 atoms): 460 s on 60 vCPUs (AMD EPYC).", "r²SCAN+rVV10 single point of a slab in our DFT code, 2 runs (96 to 144 atoms): 74 to 343 s each on 16 vCPUs (AMD EPYC, Intel Xeon)."]}